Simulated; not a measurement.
{"material": "P4₂/mbc PdSe(100) on P3₁21 Te(10-10)", "family": "junctions of semiconductors and insulators", "design": {"substrate": "Te", "film": "PdSe", "fit": 1}, "method": "One abrupt interface between two stoichiometric slabs in vacuum, at 0 K, with the film strained to the substrate. Indices are on the axes of each space group's standard setting. Each crystal was relaxed beforehand in r²SCAN+rVV10 in VASP. The learned potential PET-MAD ranked its faces and endings, and with D3 chose the arrangement, and but for magnetic metals and some other magnets set the film's thinning and inner displacements and each slab's far face, which DFT holds as they are. r²SCAN+rVV10 in our DFT code (PAW, 480 eV, dipole correction) relaxed up to 6 Å on each side of the interface, and the same atoms of each slab alone, for up to three pairs of endings. The values are those of the pair with the highest work of separation less the cost of its two cuts, which is the potential's less what the bare slabs gain in DFT. Band edges are those of the unstrained bulk crystals in HSE06, plus any spin–orbit shift from r²SCAN in VASP, lined up by the atoms' potentials in each slab's middle, and followed to the interface along any field there.", "check_against_measurements": {"summary": "The valence offsets were compared with published measurements on 103 pairs, whatever face was measured, and the conduction offsets on 40, many of them derived from measured gaps. They were 0.91 and 0.93 eV off (root mean square). Half of the valence offsets were within 0.38 eV, but 19 missed by over 1 eV, and the worst by 3.9 eV. Sorted afterwards, those with a face that is said to be made neutral by a partly filled plane, or with a warning of a field, did no better than predicting no change, and those with a gap of over 6 eV were about 1.2 eV off. The work and the dipole are unchecked. About a fifth of the library was added after this comparison: most of its magnets, ordered alloys and semimetals, every crystal of over 24 atoms, and those with Pr, Nd or a noble gas.", "properties": {"valence offset": {"bar": "missed, with a mean error in a change of 0.92 eV, against a bar of 0.35 and 1.76 for predicting no change", "least_change_taken_as_resolved": "0.95 eV"}, "conduction offset": {"bar": "missed, with a mean error in a change of 0.70 eV, against a bar of 0.35 and 1.42 for predicting no change", "least_change_taken_as_resolved": "0.95 eV"}}}, "warnings": ["Only those faces of PdSe that have small cells were tried, so it may have one of lower energy.", "Nothing tests how far the two crystals would react in time, or whether this interface could be grown. Other faces, endings or oxygen contents can give very different values."], "caution": "Some of these results are doubtful; see the notes after them.", "substrate": {"formula": "Te", "space_group": "P3_121", "lattice_lengths_A": [4.467, 4.467, 5.95], "face": "(10-10)", "cells_in_the_ending": 1, "outer_planes_before_relaxing": "Te, Te at 1.0 Å, Te at 2.1 Å", "hse06_gap_eV": 0.41, "r2scan_rvv10_gap_without_spin_orbit_coupling_eV": 0.34, "spin_orbit_coupling_included": true, "bare_ionisation_energy_eV": 4.7, "bare_electron_affinity_eV": 4.29}, "film": {"formula": "PdSe", "space_group": "P4_2/mbc", "lattice_lengths_A": [11.649, 11.649, 7.026], "face": "(100)", "cells_in_the_ending": 1, "outer_planes_before_relaxing": "Pd, Pd₂Se₄ at 0.7 Å, Pd₂ at 1.1 Å, Se₂ at 1.5 Å", "on_the_relaxed_bare_face": "each element's outermost atom lies at a depth of 0.0 Å for Se and 0.2 Å for Pd", "note": "The lattice lengths are the unstrained crystal's, and the bare levels the strained film's.", "hse06_gap_eV": 0.91, "r2scan_rvv10_gap_without_spin_orbit_coupling_eV": 0.36, "spin_orbit_coupling_included": true, "bare_ionisation_energy_eV": 6.05, "bare_electron_affinity_eV": 5.14}, "fit": "2 cells of PdSe(100) on 6 of Te(10-10), with [010] along [0001], in 159.5 Å² and 300 atoms; the film is strained by +2.2% and −4.6% in the plane and +1.7% along its normal", "values": {"valence_offset_eV": -0.68, "conduction_offset_eV": -0.19, "work_of_separation_J_per_m2": 0.71, "shortest_distance_across_A": 2.61, "interface_dipole_eV": 0.67, "alignment": "staggered (type II), with the lower conduction edge in PdSe and the higher valence edge in Te"}, "standard_errors": {}, "definitions": {"valence_offset_eV": "The film's valence edge less the substrate's.", "conduction_offset_eV": "The film's conduction edge less the substrate's.", "work_of_separation_J_per_m2": "The energy to part the interface into two relaxed slabs, with the film still strained.", "shortest_distance_across_A": "The shortest distance between an atom of the substrate and one of the film.", "interface_dipole_eV": "How far joining raises the film's levels against the substrate's, from where a common vacuum level puts them."}, "search": ["the learned potential PET-MAD, with D3's dispersion, relaxed 32 placings of 2 pairs of endings, and has a work of separation of 0.75 J/m² for this one", "Te ends, before relaxing and in one cell of its face, in Te, Te at 1.0 Å, Te at 2.1 Å", "PdSe ends, before relaxing and in one cell of its face, in Pd, Pd₂Se₄ at 0.7 Å, Pd₂ at 1.1 Å, Se₂ at 1.5 Å"], "other_endings": ["in the same DFT with PdSe ending in Pd, Se₂ at 0.6 Å, Pd₂ at 1.1 Å, Pd₂Se₄ at 1.5 Å, which ranks 0.19 J/m² behind: valence offset −0.59 eV, conduction offset −0.10 eV, dipole +0.62 eV and work of separation 0.56 J/m², with a bare ionisation energy of 5.92 eV for PdSe and Pd–Te nearest across (its joined cell's furthest atom, of Te, moved 1.28 Å; less sure, for next to no gap in the joined cell, a rearranged joined cell and the start of a reaction or of mixing)"], "bonding": "shortest distance across 2.61 Å (Pd–Te, the film's atom first); contacts within 1.17 times their covalent radii and 0.7 Å of both atoms' shortest: Pd–Te 5.0 per nm² at 2.61–2.99 Å, Se–Te 1.3 per nm² at 2.72–2.73 Å", "structure": {"cell_A": [[0.0, 11.901, 0.0], [-13.4, 0.0, 0.0], [0.0, 0.0, 60.48]], "symbols": "Te Te Te Te Te Te Te Te Te Te Te Te Te Te Te Te Te Te Te Te Te Te Te Te Te Te Te Te Te Te Te Te Te Te Te Te Te Te Te Te Te Te Te Te Te Te Te Te Te Te Te Te Te Te Te Te Te Te Te Te Te Te Te Te Te Te Te Te Te Te Te Te Te Te Te Te Te Te Te Te Te Te Te Te Te Te Te Te Te Te Te Te Te Te Te Te Te Te Te Te Te Te Te Te Te Te Te Te Pd Se Se Se Se Pd Pd Pd Pd Se Se Pd Pd Se Se Pd Pd Pd Pd Se Se Se Se Pd Pd Se Se Se Se Pd Pd Pd Pd Se Se Pd Pd Se Se Pd Pd Pd Pd Se Se Se Se Pd Pd Se Se Se Se Pd Pd Pd Pd Se Se Pd Pd Se Se Pd Pd Pd Pd Se Se Se Se Pd Pd Se Se Se Se Pd Pd Pd Pd Se Se Pd Pd Se Se Pd Pd Pd Pd Se Se Se Se Pd Pd Se Se Se Se Pd Pd Pd Pd Se Se Pd Pd Se Se Pd Pd Pd Pd Se Se Se Se Pd Pd Se Se Se Se Pd Pd Pd Pd Se Se Pd Pd Se Se Pd Pd Pd Pd Se Se Se Se Pd Pd Se Se Se Se Pd Pd Pd Pd Se Se Pd Pd Se Se Pd Pd Pd Pd Se Se Se Se Pd Pd Se Se Se Se Pd Pd Pd Pd Se Se Pd Pd Se Se Pd Pd Pd Pd Se Se Se Se Pd", "substrate_atoms": 108, "positions_from_the_learned_potential_A": [[-6.18, 11.79, 7.61], [-7.86, 1.9, 8.53], [-6.12, 3.88, 9.64], [-8.36, 11.89, 11.53], [-5.65, 1.98, 12.55], [-8.34, 3.97, 13.57], [-6.11, 0.0, 15.39], [-7.88, 1.98, 16.42], [-6.11, 3.97, 17.44], [-8.34, 0.0, 19.26], [-5.65, 1.98, 20.28], [-8.34, 3.97, 21.31], [-6.11, 0.0, 23.13], [-7.88, 1.98, 24.15], [-6.13, 3.99, 25.21], [-8.69, 0.18, 26.96], [-5.79, 1.88, 27.93], [-8.79, 3.84, 29.1], [-6.18, 5.84, 7.61], [-7.86, 7.85, 8.53], [-6.12, 9.83, 9.64], [-8.36, 5.94, 11.53], [-5.65, 7.93, 12.55], [-8.34, 9.92, 13.57], [-6.11, 5.95, 15.39], [-7.88, 7.93, 16.42], [-6.11, 9.92, 17.44], [-8.34, 5.95, 19.26], [-5.65, 7.93, 20.28], [-8.34, 9.92, 21.31], [-6.11, 5.95, 23.13], [-7.88, 7.93, 24.15], [-6.11, 9.93, 25.2], [-8.58, 5.99, 27.21], [-5.77, 8.01, 27.92], [-8.37, 10.11, 28.91], [-1.72, 11.79, 7.61], [-3.4, 1.9, 8.53], [-1.65, 3.88, 9.64], [-3.89, 11.89, 11.53], [-1.18, 1.98, 12.55], [-3.87, 3.97, 13.57], [-1.64, 0.0, 15.39], [-3.42, 1.98, 16.42], [-1.64, 3.97, 17.44], [-3.87, 0.0, 19.26], [-1.18, 1.98, 20.28], [-3.87, 3.97, 21.31], [-1.64, 0.0, 23.13], [-3.42, 1.98, 24.15], [-1.67, 3.98, 25.19], [-3.84, 0.07, 27.05], [-1.66, 1.0, 29.42], [-4.82, 4.29, 29.25], [-1.72, 5.84, 7.61], [-3.4, 7.85, 8.53], [-1.65, 9.83, 9.64], [-3.89, 5.94, 11.53], [-1.18, 7.93, 12.55], [-3.87, 9.92, 13.57], [-1.64, 5.95, 15.39], [-3.42, 7.93, 16.42], [-1.64, 9.92, 17.44], [-3.87, 5.95, 19.26], [-1.18, 7.93, 20.28], [-3.87, 9.92, 21.31], [-1.64, 5.95, 23.13], [-3.42, 7.93, 24.15], [-1.63, 9.95, 25.24], [-3.94, 6.12, 26.97], [-1.44, 7.93, 28.01], [-3.97, 9.93, 29.08], [-10.65, 11.79, 7.61], [-12.33, 1.9, 8.53], [-10.58, 3.88, 9.64], [-12.83, 11.89, 11.53], [-10.12, 1.98, 12.55], [-12.81, 3.97, 13.57], [-10.57, 0.0, 15.39], [-12.35, 1.98, 16.42], [-10.57, 3.97, 17.44], [-12.81, 0.0, 19.26], [-10.12, 1.98, 20.28], [-12.81, 3.97, 21.31], [-10.57, 0.0, 23.13], [-12.35, 1.98, 24.15], [-10.63, 4.0, 25.21], [-13.14, 0.09, 27.06], [-10.82, 2.05, 27.97], [-13.23, 3.95, 28.81], [-10.65, 5.84, 7.61], [-12.33, 7.85, 8.53], [-10.58, 9.83, 9.64], [-12.83, 5.94, 11.53], [-10.12, 7.93, 12.55], [-12.81, 9.92, 13.57], [-10.57, 5.95, 15.39], [-12.35, 7.93, 16.42], [-10.57, 9.92, 17.44], [-12.81, 5.95, 19.26], [-10.12, 7.93, 20.28], [-12.81, 9.92, 21.31], [-10.57, 5.95, 23.13], [-12.35, 7.93, 24.15], [-10.57, 9.93, 25.2], [-12.86, 6.12, 27.05], [-10.32, 8.0, 28.1], [-12.95, 9.93, 28.96], [-8.2, 6.39, 52.66], [-9.81, 4.43, 52.87], [-13.29, 4.43, 52.86], [-13.37, 11.47, 52.58], [-9.74, 11.47, 52.57], [-0.03, 1.99, 52.24], [-9.67, 1.99, 52.24], [-11.55, 9.92, 52.09], [-11.55, 5.99, 52.14], [-9.98, 7.84, 51.73], [-13.12, 7.83, 51.73], [-8.2, 4.33, 50.93], [-8.2, 10.76, 50.77], [-10.04, 1.67, 49.9], [-13.07, 1.67, 49.9], [-11.56, 11.61, 49.64], [-11.55, 3.51, 49.38], [-9.85, 7.59, 49.27], [-13.25, 7.59, 49.27], [-13.36, 5.11, 49.19], [-9.75, 5.11, 49.19], [-13.28, 10.03, 49.07], [-9.83, 10.03, 49.07], [-8.2, 1.39, 48.39], [-8.21, 4.51, 47.39], [-9.88, 7.76, 46.8], [-13.23, 7.76, 46.8], [-9.74, 0.78, 46.63], [-13.37, 0.78, 46.63], [-13.22, 10.21, 46.6], [-9.88, 10.21, 46.6], [-11.55, 2.39, 46.36], [-11.56, 6.11, 46.22], [-13.09, 4.23, 45.79], [-10.02, 4.23, 45.79], [-8.2, 7.17, 45.17], [-8.2, 1.22, 44.76], [-13.09, 10.18, 44.14], [-10.02, 10.18, 44.13], [-11.55, 0.16, 43.71], [-11.55, 8.35, 43.57], [-9.88, 4.26, 43.32], [-13.22, 4.26, 43.32], [-9.74, 6.73, 43.3], [-13.37, 6.73, 43.29], [-13.23, 1.8, 43.12], [-9.88, 1.81, 43.13], [-8.2, 10.46, 42.53], [-8.2, 7.3, 41.47], [-9.88, 4.06, 40.87], [-13.23, 4.06, 40.87], [-13.37, 11.04, 40.7], [-9.74, 11.04, 40.7], [-13.22, 1.61, 40.68], [-9.88, 1.61, 40.68], [-11.55, 9.42, 40.43], [-11.55, 5.7, 40.29], [-10.02, 7.59, 39.86], [-13.09, 7.58, 39.86], [-8.2, 4.65, 39.24], [-8.2, 10.6, 38.83], [-10.02, 1.64, 38.21], [-13.09, 1.63, 38.21], [-11.55, 11.65, 37.78], [-11.55, 3.47, 37.64], [-9.88, 7.56, 37.4], [-13.23, 7.56, 37.4], [-13.37, 5.09, 37.37], [-9.74, 5.09, 37.37], [-13.23, 10.01, 37.2], [-9.88, 10.01, 37.2], [-8.2, 1.35, 36.61], [-8.21, 4.52, 35.55], [-9.87, 7.76, 34.93], [-13.29, 7.73, 34.92], [-9.81, 0.79, 34.87], [-13.35, 0.76, 34.83], [-13.27, 10.19, 34.76], [-9.94, 10.22, 34.77], [-11.59, 2.42, 34.56], [-11.57, 6.16, 34.32], [-13.09, 4.25, 33.91], [-10.06, 4.24, 33.97], [-8.2, 7.14, 33.27], [-8.24, 1.38, 33.13], [-13.15, 10.03, 32.32], [-10.08, 10.12, 32.34], [-11.65, 0.0, 31.8], [-11.56, 8.13, 31.88], [-9.78, 4.16, 31.52], [-13.08, 4.22, 31.41], [-9.71, 6.62, 31.41], [-13.38, 6.64, 31.33], [-13.29, 1.75, 31.35], [-9.88, 1.62, 31.34], [-8.28, 11.49, 31.15], [-1.5, 6.39, 52.66], [-3.11, 4.43, 52.87], [-6.59, 4.43, 52.86], [-6.67, 11.47, 52.58], [-3.04, 11.47, 52.57], [-6.73, 1.99, 52.24], [-2.97, 1.99, 52.24], [-4.85, 9.92, 52.09], [-4.85, 5.99, 52.14], [-3.28, 7.84, 51.73], [-6.42, 7.83, 51.73], [-1.5, 4.33, 50.93], [-1.5, 10.76, 50.77], [-3.34, 1.67, 49.9], [-6.37, 1.67, 49.9], [-4.86, 11.61, 49.64], [-4.85, 3.51, 49.38], [-3.15, 7.59, 49.27], [-6.55, 7.59, 49.27], [-6.66, 5.11, 49.19], [-3.05, 5.11, 49.19], [-6.58, 10.03, 49.07], [-3.13, 10.03, 49.07], [-1.5, 1.39, 48.39], [-1.51, 4.51, 47.39], [-3.18, 7.76, 46.8], [-6.53, 7.76, 46.8], [-3.04, 0.78, 46.63], [-6.67, 0.78, 46.63], [-6.52, 10.21, 46.6], [-3.18, 10.21, 46.6], [-4.85, 2.39, 46.36], [-4.86, 6.11, 46.22], [-6.39, 4.23, 45.79], [-3.32, 4.23, 45.79], [-1.5, 7.17, 45.17], [-1.5, 1.22, 44.76], [-6.39, 10.18, 44.14], [-3.32, 10.18, 44.13], [-4.85, 0.16, 43.71], [-4.86, 8.35, 43.57], [-3.18, 4.26, 43.32], [-6.52, 4.26, 43.32], [-3.04, 6.73, 43.3], [-6.67, 6.73, 43.29], [-6.53, 1.8, 43.12], [-3.18, 1.81, 43.13], [-1.5, 10.46, 42.53], [-1.5, 7.3, 41.47], [-3.18, 4.06, 40.87], [-6.53, 4.06, 40.87], [-6.67, 11.04, 40.7], [-3.04, 11.04, 40.7], [-6.52, 1.61, 40.68], [-3.18, 1.61, 40.68], [-4.85, 9.42, 40.43], [-4.85, 5.7, 40.29], [-3.32, 7.59, 39.86], [-6.39, 7.58, 39.86], [-1.5, 4.65, 39.24], [-1.5, 10.6, 38.83], [-3.32, 1.64, 38.21], [-6.39, 1.63, 38.21], [-4.85, 11.65, 37.78], [-4.85, 3.47, 37.64], [-3.18, 7.56, 37.4], [-6.53, 7.56, 37.4], [-6.67, 5.09, 37.37], [-3.04, 5.09, 37.37], [-6.53, 10.01, 37.2], [-3.18, 10.01, 37.2], [-1.5, 1.35, 36.61], [-1.5, 4.53, 35.54], [-3.16, 7.76, 34.92], [-6.54, 7.78, 34.94], [-3.08, 0.79, 34.86], [-6.63, 0.8, 34.85], [-6.51, 10.24, 34.76], [-3.17, 10.22, 34.77], [-4.86, 2.45, 34.57], [-4.87, 6.17, 34.31], [-6.41, 4.25, 33.93], [-3.33, 4.28, 33.97], [-1.53, 7.11, 33.21], [-1.53, 1.31, 33.09], [-6.45, 10.16, 32.31], [-3.34, 10.17, 32.33], [-4.9, 0.1, 31.84], [-4.89, 8.24, 31.79], [-3.48, 4.27, 31.48], [-6.46, 4.21, 31.42], [-3.1, 6.69, 31.33], [-6.71, 6.68, 31.35], [-6.67, 1.66, 31.28], [-3.26, 1.83, 31.47], [-1.54, 10.47, 30.63]], "relaxed_positions_A": [[-6.18, 11.79, 7.61], [-7.86, 1.9, 8.53], [-6.12, 3.88, 9.64], [-8.36, 11.89, 11.53], [-5.65, 1.98, 12.55], [-8.34, 3.97, 13.57], [-6.11, 0.0, 15.39], [-7.88, 1.98, 16.42], [-6.11, 3.97, 17.44], [-8.34, 0.0, 19.26], [-5.65, 1.98, 20.28], [-8.34, 3.97, 21.31], [-6.11, 0.0, 23.13], [-7.88, 1.98, 24.15], [-6.13, 3.97, 25.2], [-8.56, 0.14, 26.94], [-5.83, 1.86, 27.94], [-8.75, 3.87, 29.08], [-6.18, 5.84, 7.61], [-7.86, 7.85, 8.53], [-6.12, 9.83, 9.64], [-8.36, 5.94, 11.53], [-5.65, 7.93, 12.55], [-8.34, 9.92, 13.57], [-6.11, 5.95, 15.39], [-7.88, 7.93, 16.42], [-6.11, 9.92, 17.44], [-8.34, 5.95, 19.26], [-5.65, 7.93, 20.28], [-8.34, 9.92, 21.31], [-6.11, 5.95, 23.13], [-7.88, 7.93, 24.15], [-6.1, 9.92, 25.19], [-8.55, 5.97, 27.13], [-5.78, 8.02, 27.92], [-8.36, 10.06, 28.92], [-1.72, 11.79, 7.61], [-3.4, 1.9, 8.53], [-1.65, 3.88, 9.64], [-3.89, 11.89, 11.53], [-1.18, 1.98, 12.55], [-3.87, 3.97, 13.57], [-1.64, 0.0, 15.39], [-3.42, 1.98, 16.42], [-1.64, 3.97, 17.44], [-3.87, 0.0, 19.26], [-1.18, 1.98, 20.28], [-3.87, 3.97, 21.31], [-1.64, 0.0, 23.13], [-3.42, 1.98, 24.15], [-1.66, 3.98, 25.17], [-3.89, 0.06, 27.02], [-1.68, 0.98, 29.38], [-4.71, 4.26, 29.21], [-1.72, 5.84, 7.61], [-3.4, 7.85, 8.53], [-1.65, 9.83, 9.64], [-3.89, 5.94, 11.53], [-1.18, 7.93, 12.55], [-3.87, 9.92, 13.57], [-1.64, 5.95, 15.39], [-3.42, 7.93, 16.42], [-1.64, 9.92, 17.44], [-3.87, 5.95, 19.26], [-1.18, 7.93, 20.28], [-3.87, 9.92, 21.31], [-1.64, 5.95, 23.13], [-3.42, 7.93, 24.15], [-1.63, 9.95, 25.24], [-3.96, 6.12, 26.96], [-1.38, 7.92, 27.95], [-3.99, 9.94, 29.06], [-10.65, 11.79, 7.61], [-12.33, 1.9, 8.53], [-10.58, 3.88, 9.64], [-12.83, 11.89, 11.53], [-10.12, 1.98, 12.55], [-12.81, 3.97, 13.57], [-10.57, 0.0, 15.39], [-12.35, 1.98, 16.42], [-10.57, 3.97, 17.44], [-12.81, 0.0, 19.26], [-10.12, 1.98, 20.28], [-12.81, 3.97, 21.31], [-10.57, 0.0, 23.13], [-12.35, 1.98, 24.15], [-10.61, 3.97, 25.21], [-13.1, 0.06, 27.04], [-10.64, 1.97, 27.92], [-13.18, 3.93, 28.79], [-10.65, 5.84, 7.61], [-12.33, 7.85, 8.53], [-10.58, 9.83, 9.64], [-12.83, 5.94, 11.53], [-10.12, 7.93, 12.55], [-12.81, 9.92, 13.57], [-10.57, 5.95, 15.39], [-12.35, 7.93, 16.42], [-10.57, 9.92, 17.44], [-12.81, 5.95, 19.26], [-10.12, 7.93, 20.28], [-12.81, 9.92, 21.31], [-10.57, 5.95, 23.13], [-12.35, 7.93, 24.15], [-10.56, 9.91, 25.16], [-12.81, 6.08, 27.05], [-10.28, 7.96, 28.06], [-12.95, 9.94, 28.96], [-8.2, 6.4, 52.66], [-9.81, 4.44, 52.87], [-13.28, 4.44, 52.86], [-13.36, 11.48, 52.58], [-9.74, 11.48, 52.57], [-0.02, 2.0, 52.24], [-9.67, 2.0, 52.24], [-11.55, 9.93, 52.09], [-11.54, 6.01, 52.14], [-9.98, 7.85, 51.73], [-13.11, 7.84, 51.73], [-8.19, 4.34, 50.93], [-8.2, 10.77, 50.77], [-10.04, 1.68, 49.9], [-13.06, 1.68, 49.9], [-11.55, 11.62, 49.64], [-11.55, 3.52, 49.38], [-9.85, 7.6, 49.27], [-13.25, 7.6, 49.27], [-13.35, 5.12, 49.19], [-9.74, 5.12, 49.19], [-13.27, 10.04, 49.07], [-9.83, 10.04, 49.07], [-8.2, 1.4, 48.39], [-8.2, 4.52, 47.39], [-9.88, 7.77, 46.8], [-13.22, 7.77, 46.8], [-9.73, 0.79, 46.63], [-13.36, 0.79, 46.63], [-13.22, 10.22, 46.6], [-9.88, 10.22, 46.6], [-11.55, 2.41, 46.36], [-11.55, 6.12, 46.22], [-13.08, 4.24, 45.79], [-10.02, 4.24, 45.79], [-8.2, 7.18, 45.17], [-8.2, 1.23, 44.76], [-13.08, 10.19, 44.14], [-10.02, 10.19, 44.13], [-11.55, 0.18, 43.71], [-11.55, 8.36, 43.57], [-9.88, 4.27, 43.32], [-13.22, 4.27, 43.32], [-9.73, 6.74, 43.3], [-13.36, 6.74, 43.29], [-13.22, 1.81, 43.12], [-9.88, 1.82, 43.13], [-8.2, 10.47, 42.53], [-8.2, 7.32, 41.47], [-9.87, 4.07, 40.87], [-13.22, 4.07, 40.87], [-13.36, 11.05, 40.7], [-9.73, 11.05, 40.7], [-13.22, 1.62, 40.68], [-9.88, 1.62, 40.68], [-11.55, 9.43, 40.43], [-11.55, 5.72, 40.29], [-10.01, 7.6, 39.86], [-13.08, 7.59, 39.86], [-8.2, 4.66, 39.24], [-8.2, 10.61, 38.83], [-10.02, 1.65, 38.21], [-13.08, 1.65, 38.21], [-11.55, 11.66, 37.78], [-11.55, 3.48, 37.64], [-9.87, 7.57, 37.4], [-13.22, 7.57, 37.4], [-13.36, 5.1, 37.37], [-9.73, 5.1, 37.37], [-13.22, 10.02, 37.2], [-9.87, 10.02, 37.2], [-8.2, 1.36, 36.61], [-8.21, 4.51, 35.53], [-9.88, 7.75, 34.94], [-13.27, 7.72, 34.93], [-9.81, 0.78, 34.87], [-13.35, 0.75, 34.82], [-13.28, 10.17, 34.76], [-9.93, 10.22, 34.77], [-11.59, 2.41, 34.53], [-11.56, 6.14, 34.29], [-13.09, 4.24, 33.88], [-10.05, 4.22, 33.95], [-8.18, 7.1, 33.31], [-8.25, 1.41, 33.1], [-13.12, 9.99, 32.33], [-10.07, 10.13, 32.35], [-11.67, -0.02, 31.78], [-11.51, 8.12, 31.88], [-9.83, 4.16, 31.48], [-13.08, 4.22, 31.38], [-9.66, 6.61, 31.41], [-13.35, 6.64, 31.33], [-13.31, 1.73, 31.32], [-9.9, 1.61, 31.32], [-8.28, 11.48, 31.17], [-1.5, 6.4, 52.66], [-3.11, 4.44, 52.87], [-6.58, 4.44, 52.86], [-6.66, 11.48, 52.58], [-3.04, 11.48, 52.57], [-6.72, 2.0, 52.24], [-2.97, 2.0, 52.24], [-4.85, 9.93, 52.09], [-4.84, 6.01, 52.14], [-3.28, 7.85, 51.73], [-6.41, 7.84, 51.73], [-1.49, 4.34, 50.93], [-1.5, 10.77, 50.77], [-3.34, 1.68, 49.9], [-6.36, 1.68, 49.9], [-4.85, 11.62, 49.64], [-4.85, 3.52, 49.38], [-3.15, 7.6, 49.27], [-6.55, 7.6, 49.27], [-6.65, 5.12, 49.19], [-3.04, 5.12, 49.19], [-6.57, 10.04, 49.07], [-3.13, 10.04, 49.07], [-1.5, 1.4, 48.39], [-1.5, 4.52, 47.39], [-3.18, 7.77, 46.8], [-6.52, 7.77, 46.8], [-3.03, 0.79, 46.63], [-6.66, 0.79, 46.63], [-6.52, 10.22, 46.6], [-3.18, 10.22, 46.6], [-4.85, 2.41, 46.36], [-4.85, 6.12, 46.22], [-6.38, 4.24, 45.79], [-3.32, 4.24, 45.79], [-1.5, 7.18, 45.17], [-1.5, 1.23, 44.76], [-6.38, 10.19, 44.14], [-3.32, 10.19, 44.13], [-4.85, 0.18, 43.71], [-4.85, 8.36, 43.57], [-3.18, 4.27, 43.32], [-6.52, 4.27, 43.32], [-3.03, 6.74, 43.3], [-6.66, 6.74, 43.29], [-6.52, 1.81, 43.12], [-3.18, 1.82, 43.13], [-1.5, 10.47, 42.53], [-1.5, 7.32, 41.47], [-3.17, 4.07, 40.87], [-6.52, 4.07, 40.87], [-6.66, 11.05, 40.7], [-3.03, 11.05, 40.7], [-6.52, 1.62, 40.68], [-3.18, 1.62, 40.68], [-4.85, 9.43, 40.43], [-4.85, 5.72, 40.29], [-3.31, 7.6, 39.86], [-6.38, 7.59, 39.86], [-1.5, 4.66, 39.24], [-1.5, 10.61, 38.83], [-3.32, 1.65, 38.21], [-6.38, 1.65, 38.21], [-4.85, 11.66, 37.78], [-4.85, 3.48, 37.64], [-3.17, 7.57, 37.4], [-6.52, 7.57, 37.4], [-6.66, 5.1, 37.37], [-3.03, 5.1, 37.37], [-6.52, 10.02, 37.2], [-3.17, 10.02, 37.2], [-1.5, 1.36, 36.61], [-1.49, 4.52, 35.53], [-3.15, 7.77, 34.92], [-6.53, 7.8, 34.94], [-3.08, 0.79, 34.86], [-6.63, 0.82, 34.83], [-6.52, 10.25, 34.76], [-3.14, 10.23, 34.77], [-4.84, 2.45, 34.54], [-4.86, 6.19, 34.27], [-6.39, 4.26, 33.92], [-3.32, 4.29, 33.95], [-1.51, 7.09, 33.22], [-1.53, 1.3, 33.07], [-6.43, 10.19, 32.31], [-3.34, 10.22, 32.33], [-4.9, 0.13, 31.81], [-4.88, 8.27, 31.81], [-3.43, 4.28, 31.48], [-6.4, 4.23, 31.41], [-3.07, 6.7, 31.33], [-6.69, 6.68, 31.38], [-6.67, 1.71, 31.28], [-3.24, 1.84, 31.45], [-1.51, 10.45, 30.63]], "largest_force_eV_per_A": 0.025}, "notes_on_the_results": {"warnings": ["The joined cell has rearranged, moving an atom of Te in Te by 1.8 Å, and another search could end elsewhere."]}, "run_times": ["structure search with the learned potential PET-MAD and D3 (300 atoms): 920 s on 16 vCPUs (AMD EPYC).", "r²SCAN+rVV10 potentials and edges of a bulk crystal in our DFT code, 2 runs (3 to 48 atoms): 4 to 15 s each on 16 vCPUs (AMD EPYC).", "HSE06 band edges of a bulk crystal in our DFT code (3 atoms): 7 s on 16 vCPUs (AMD EPYC).", "HSE06 band edges of a bulk crystal in our DFT code (48 atoms): 32 s on 60 vCPUs (AMD EPYC).", "r²SCAN+rVV10 relaxation of a slab in our DFT code, 2 runs (300 atoms): 1,650 to 3,034 s each on 60 vCPUs (AMD EPYC).", "r²SCAN+rVV10 single point of a slab in our DFT code, 2 runs (300 atoms): 286 to 720 s each on 60 vCPUs (AMD EPYC, Intel Xeon).", "r²SCAN+rVV10 relaxation of a slab in our DFT code, 3 runs (108 to 192 atoms): 242 to 1,718 s each on 16 vCPUs (AMD EPYC, Intel Xeon).", "r²SCAN+rVV10 single point of a slab in our DFT code, 3 runs (108 to 192 atoms): 121 to 360 s each on 16 vCPUs (AMD EPYC).", "r²SCAN+rVV10 relaxation of a slab in our DFT code, with no result as it stopped with an error, 4 runs: 265 to 381 s each on 16 vCPUs (AMD EPYC, Intel Xeon).", "r²SCAN+rVV10 single point of a slab in our DFT code, with no result as it stopped with an error, 4 runs: 410 to 544 s each on 16 vCPUs (AMD EPYC, Intel Xeon)."]}